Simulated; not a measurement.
{"formula": "La2Ni8As", "space_group": "Amm2", "property": "magnetic ground state among collinear orders", "method": {"name": "r²SCAN", "program": "dft", "known_error": "On metals of V to Ni other than oxides and halides in our tests, it told rightly whether a magnet has a net moment or is an antiferromagnet in 82 of 96, made strong magnets' net moments 14% too large on average, and gave moments to 13 of 22 that have no magnetic order. Its competing phases and elements may have used any of our builds. Put on one zero, their energies agreed within 0.13 meV per atom in nine of ten, but about one magnetic run in fifty ended in another state."}, "notes": ["The moments are spins alone, and a site's is that within a sphere whose radius is about 0.4 of its atom's shortest bond.", "A label such as Ni3 counts that element's sites, in the structure's order.", "Plain r²SCAN's moments in the antiferromagnetic metals that we tested were about right where the measured ones are large, but 1 to 2 μB too high where those are about 2 μB or less. Plain r²SCAN also gives moments, small or large, to many metals that have no magnetic order."], "caution": "Some of these results are doubtful; see the notes after them.", "values": {"magnetic_order": "antiferromagnetic", "kind_of_order_is_decided_in_this_method": false, "net_moment_μB_per_formula_unit": 0.0, "site_moments_μB": {"La": [0.04, -0.04], "Ni3": [0.28, -0.28], "Ni4": [0.23, -0.23], "Ni5": [0.37, -0.37]}, "list_of_orders": [{"order": "the ground state's order (spins opposed in all of the Ni4–Ni4 pairs at 4.08 Å)", "energy_meV_per_magnetic_atom": -0.6}, {"order": "parallel spins", "energy_meV_per_magnetic_atom": 0}, {"order": "no moments", "energy_meV_per_magnetic_atom": 4.4}]}, "structure": {"cell": {"a": 3.975, "b": 16.729, "c": 4.932}, "sites": [["La", "4d", 0, 0.123, 0], ["Ni", "2a", 0, 0, 0.4757], ["Ni", "2b", 0.5, 0, 0.1898], ["Ni", "4d", 0, 0.2091, 0.498], ["Ni", "4e", 0.5, 0.1222, 0.4905], ["Ni", "4e", 0.5, 0.2498, 0.2454], ["As", "2b", 0.5, 0, 0.7186]], "relaxed_in": "r²SCAN", "starting_structure": "a guess, made by putting other elements into a structure that a learned potential had relaxed, and scaling its cell"}, "ground_state": {"method": "r²SCAN", "program": "dft", "energy_above_hull_meV_per_atom": 83}, "notes_on_the_results": {"notes": ["By their coarse meshes of k-points, the list's energies can be several meV off.", "The magnetic order is undecided, since the lowest states are too close to rank with confidence. One of them has a net moment of 1.4 μB per formula unit, and the values are for another. Spins are parallel out to 3.97 Å, and opposed in all of the Ni4–Ni4 pairs at 4.09 Å and in none of the Ni3–Ni4 pairs at 4.22 Å. DFT often gives a metal weak moments that the real one lacks, so this one's may not be real.", "This is the lowest state found from 45 collinear starts. The list's distances and energies, per magnetic atom, are from rougher runs with fewer k-points, on the structure relaxed from parallel spins. With the two compared states relaxed and with the full k-points, this state lies 0.9 meV per magnetic atom below parallel spins. The atoms that count as magnetic here are 3/4 of the Ni."]}}